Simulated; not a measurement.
{"formula": "FrRbSnO3", "space_group": "C2/c", "property": "band gap", "method": {"name": "HSE06, without phonons or spin–orbit coupling, but for the values that name the coupling", "program": "dft", "known_error": "In our tests on 31 oxides and halides of Zn, Cd, Ga, In, Ge, Sn or Sb, HSE06's gap was nearly always narrower than the measured one, by 0.55 eV on average."}, "notes": ["The change that spin–orbit coupling makes to the gap is from HSE06 made self-consistent with it.", "Coordinates of k are in the reciprocal axes of the conventional cell.", "The remaining notes are on the crystal's structure and ground state.", "Nearly all the compounds of Fr from which the hull is built are copies of like elements' compounds, so a missing competing phase is likelier than usual."], "values": {"band_gap_eV": 3.43, "gap_type": "indirect", "valence_top_at": "zone-boundary point k = (0, 1, 0)", "conduction_bottom_at": "Γ", "least_direct_gap_eV": 3.48, "least_direct_gap_at": "Γ", "band_gap_with_spin_orbit_eV": 3.38, "least_direct_gap_with_spin_orbit_eV": 3.42}, "structure": {"cell": {"a": 6.684, "b": 13.054, "c": 5.913, "beta": 98.31}, "sites": [["Fr", "4e", 0, 0.2515, 0.25], ["Rb", "4e", 0, 0.5884, 0.25], ["Sn", "4e", 0, 0.9517, 0.25], ["O", "4e", 0, 0.8026, 0.25], ["O", "8f", 0.1913, 0.027, 0.4944]], "relaxed_in": "r²SCAN", "starting_structure": "a guess, made by putting other elements into another crystal's structure, with its cell estimated from like compounds, by learned potentials and a fit to DFT's volumes"}, "ground_state": {"method": "r²SCAN", "program": "dft", "energy_above_hull_meV_per_atom": 2, "band_gap_eV": 2.49, "band_gap_with_spin_orbit_eV": 2.46, "magnetic_order": "none"}, "run_times": {"this_property": ["HSE06 single point with band energies (12 atoms, 36 k-points, bands at 3 k-points): 19 s on 16 vCPUs (Intel Xeon).", "HSE06 single point (12 atoms, 20 k-points): 16 s on 16 vCPUs (Intel Xeon).", "HSE06+SOC single point (12 atoms, 20 k-points): 4.7 min on 32 vCPUs (Intel Xeon).", "Together these used 2.7 vCPU-hours."]}}